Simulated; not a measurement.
{"property": "how strain changes a point defect's energies", "host": "wurtzite GaN", "formula": "GaN", "defect": "Ca on a site of Ga paired with Ge on a site of Ga", "symbol": "Ca_Ga–Ge_Ga", "method": "Plane-wave PAW DFT, in a supercell of 300 sites with one k-point at Γ, Gaussian smearing of 0.01 eV and no symmetry, at 0 K and without vibrations, dispersion or spin–orbit coupling. Each charge starts from its own lowest site, structure and spin, which a search of many sites, rebonded shapes and random moves had found in r²SCAN and HSE06, without strain and with an older build. HSE06 relaxed the atoms to 0.005 eV/Å without strain, and to 0.01 at each strain of the series. DD-r²SCAN, r²SCAN and HSEsol each moved the atoms again, without strain. Each method has its own lattice and elastic constants, and its cutoff's middle is 510 eV in HSE06, 570 eV in DD-r²SCAN, 570 eV in r²SCAN and 570 eV in HSEsol. DD-r²SCAN is a dielectric-dependent global hybrid on r²SCAN, whose 18.4% of exact exchange is the inverse of r²SCAN's optical permittivity. G₀W₀ gives only the slope of the host's gap, on r²SCAN's orbitals and lattice and among 6×6×2 k-points, and warned that its gap or screening isn't converged. Each relaxed cell was searched for lower electronic states, with an open shell's net spin held. A strained one starts from the unstrained structure and magnetic order, so another form may come lower under strain. Dipoles come from the stress less the perfect supercell's, averaged over the defect's own symmetry. Charged formation energies have Kumagai and Oba's correction, with r²SCAN's static permittivity and its slope in the strain. Their dipoles take the band edge's own slope, in place of the program's estimated offset.", "known_error": "Against measurements, and as a share of their mean size, HSE06 missed the volumes of 12 dopants in Si, Ge, GaAs and diamond by 20% on average, the pressure shifts of 16 levels in Si, Ge, GaAs and InP by 19%, and the traceless dipoles of 6 defects in Si and diamond by 26%, with every clear sign right. Most of those levels' shifts are largely the band's own. No other host was checked, and so no oxide or nitride.", "definitions": "Strain and stress are positive in tension. The conventional cell's a lies along x and its b in the plane of x and y, and tensors are listed as xx, yy, zz, yz, xz and xy. The elastic dipole is minus the formation energy's slope in the strain, with the atoms' chemical potentials fixed. The relaxation volume is that energy's slope in the pressure, where 1 Å³ is 6.24 meV/GPa. It's the crystal's change of volume at a fixed number of sites. An atom's listed neighbours are only its nearest, and may leave out bonds that are over about a tenth longer. A charged defect's values depend on where its electrons go, and have the Fermi level tied to the valence band's top unless they name the conduction band. Where a strain splits either edge, dipoles and slopes take its mean, while the series takes the highest valence state and the lowest conduction one. Under biaxial strain the crystal is a film on the named plane with a free face, and under uniaxial stress a bar along the named direction with free sides, both by linear elasticity. Slopes are for the printed orientation under each equivalent plane or direction. The series takes at each sign the one that lowers the energy most, as if the defect could turn. Each charge is oriented and turned by itself, so the difference of two charges' printed slopes needn't be a level's. The values hold only for the printed form and its copies under the host's symmetry. Any form on an unlike site or along an unlike bond (basal instead of along c, or the reverse) wasn't strained, though it can lie close in energy and have slopes of the other sign.", "notes": ["r²SCAN has no value for the charge +1, since its spin was shared out differently."], "host_crystal": {"space_group": "P6_3mc", "a_b_c_Å": {"HSE06": [3.185, 3.185, 5.178], "DD-r²SCAN": [3.171, 3.171, 5.157], "r²SCAN": [3.184, 3.184, 5.184], "HSEsol": [3.162, 3.162, 5.143]}, "volume_per_atom_Å3": {"HSE06": 11.37, "DD-r²SCAN": 11.23, "r²SCAN": 11.38, "HSEsol": 11.13}, "bulk_modulus_GPa": {"HSE06": 199, "DD-r²SCAN": 209, "r²SCAN": 196, "HSEsol": 210}, "elastic_constants_in_HSE06_GPa": {"C11": 368, "C12": 134, "C13": 96, "C33": 402, "C44": 101, "C66": 117}, "band_gap_eV": {"HSE06": 3.22, "DD-r²SCAN": 3.81, "r²SCAN": 2.37, "HSEsol": 3.33}, "gap_under_pressure_meV_per_GPa": {"HSE06": 38.6, "DD-r²SCAN": 37.6, "r²SCAN": 35.7, "HSEsol": 36.7, "G₀W₀": 46.2}, "dipole_to_add_per_unit_charge_for_the_conduction_band_in_HSE06_eV": [5.9, 5.9, 11.2, 0.0, 0.0, 0.0]}, "states": [{"charge": 1, "net_spin_μB": 1, "structure_in_HSE06": {"point_group_within_0.04_Å": "1", "in_words": "One Ca has 4 N at 2.19 to 2.27 Å and 3 Ga at 3.15 to 3.17 Å, and lies 0.16 Å from a site of Ga, which in the perfect crystal has 4 neighbours at a mean 1.95 Å. One Ge has 4 N at 1.83 to 1.89 Å, and lies on a site of Ga, which in the perfect crystal has 4 neighbours at a mean 1.95 Å. The host's other largest moves are N by 0.43 Å. The largest moments, in μB, are 0.65 on N.", "nearest_atoms_Å": ["Ca -0.04 -0.96 -1.37", "Ge 0.04 0.96 1.37", "N 0.03 -0.81 0.90", "N 1.57 1.84 0.73", "N -1.50 1.85 0.73", "N 0.04 0.98 3.26", "N 1.83 -1.92 -1.96", "N 0.04 1.16 -1.96", "N -1.92 -2.01 -2.02", "Ga 1.69 -1.84 -3.86", "Ga 0.04 1.01 -3.86", "Ga -1.61 -1.83 -3.98"]}, "Bader_charges_and_volumes_in_HSE06": "Ca +1.47 e and 11.6 Å³; Ge +2.12 e and 8.6 Å³; the perfect host's Ga +1.69 e and 9.1 Å³; the perfect host's N -1.69 e and 13.7 Å³", "elastic_dipole_eV": {"HSE06": [14.3, 14.0, 9.5, 1.2, 0.6, -0.3], "DD-r²SCAN": [15.2, 14.7, 9.9, 1.3, 0.7, -0.2], "HSEsol": [14.7, 14.2, 9.4, 1.3, 0.7, -0.2]}, "relaxation_volume_Å3": {"HSE06": 10.1, "DD-r²SCAN": 10.2, "HSEsol": 9.8}, "relaxation_volume_with_the_Fermi_level_at_the_conduction_band_Å3": {"HSE06": 16.3, "DD-r²SCAN": 16.2, "HSEsol": 15.6}, "slopes_of_the_formation_energy": {"meV_per_%_of_biaxial_strain": {"(0 0 1)": {"HSE06": -237, "DD-r²SCAN": -250, "HSEsol": -242}}, "meV_per_%_of_strain_under_uniaxial_stress": {"[1 0 0], [0 1 0]": {"HSE06": -83, "DD-r²SCAN": -86, "HSEsol": -83}, "[1 1 0]": {"HSE06": -77, "DD-r²SCAN": -81, "HSEsol": -77}}}}, {"charge": 0, "net_spin_μB": 0, "structure_in_HSE06": {"point_group_within_0.1_Å": "m", "in_words": "One Ge has 4 N at 1.82 to 1.90 Å, and lies on a site of Ga, which in the perfect crystal has 4 neighbours at a mean 1.95 Å. One Ca has 4 N at 2.21 to 2.25 Å and 2 Ga at 3.20 Å, and lies on a site of Ga, which in the perfect crystal has 4 neighbours at a mean 1.95 Å. The host's other largest moves are N by 0.32 Å.", "nearest_atoms_Å": ["Ca 0.82 0.47 1.29", "Ge -0.82 -0.47 -1.29", "N -1.01 -0.58 0.52", "N -0.77 -2.24 -1.92", "N -2.33 0.45 -1.92", "N 0.76 0.44 -1.84", "N 2.64 -0.57 0.60", "N 0.82 2.57 0.60", "N 0.83 0.48 3.52", "Ga 2.47 -0.49 -1.27", "Ga 0.81 2.38 -1.27"]}, "Bader_charges_and_volumes_in_HSE06": "Ge +2.11 e and 8.5 Å³; Ca +1.46 e and 11.5 Å³", "elastic_dipole_eV": {"HSE06": [12.8, 12.7, 10.7, 0.4, 0.8, 0.0], "DD-r²SCAN": [13.4, 13.4, 11.2, 0.5, 0.8, 0.0], "r²SCAN": [12.8, 12.8, 10.7, 0.4, 0.7, 0.0], "HSEsol": [13.1, 13.1, 10.9, 0.5, 0.8, 0.0]}, "relaxation_volume_Å3": {"HSE06": 9.7, "DD-r²SCAN": 9.7, "r²SCAN": 9.9, "HSEsol": 9.4}, "slopes_of_the_formation_energy": {"meV_per_%_of_biaxial_strain": {"(0 0 1)": {"HSE06": -204, "DD-r²SCAN": -214, "r²SCAN": -206, "HSEsol": -207}}, "meV_per_%_of_strain_under_uniaxial_stress": {"[1 0 0], [1 1 0], [0 1 0]": {"HSE06": -69, "DD-r²SCAN": -72, "r²SCAN": -69, "HSEsol": -69}}}}], "levels": [{"transition": "(+1/0)", "notes": ["These charges' lowest forms are different centres, on unlike sites, along unlike axes or with their parts exchanged. So this level and its shifts hold only if the defect can move from one to the other."], "above_the_valence_band_eV": {"HSE06": 0.19, "DD-r²SCAN": 0.47, "HSEsol": 0.14}, "growth_of_its_distance_from_the_valence_band_meV_per_GPa": {"HSE06": -3, "DD-r²SCAN": -3, "HSEsol": -2}, "growth_of_its_distance_from_the_conduction_band_meV_per_GPa": {"HSE06": 41, "DD-r²SCAN": 40, "HSEsol": 39}}], "agreement_of_the_methods": "Each of the defect's volumes and slopes has 3 to 4 methods. Of the 9 that aren't close to zero, they agree on every sign, and their range is a median 4% of the largest size.", "series_in_HSE06": {"hydrostatic_pressure": {"volume_change_%": [-1.5, 0.0, 1.5], "pressure_GPa": [3.09, 0.0, -2.88], "band_gap_eV": [3.341, 3.225, 3.11], "charge_+1": {"change_in_formation_energy_meV": [190, 0, -187], "the_same_at_the_conduction_band_meV": [306, 0, -302], "mean_distance_from_Ca_to_its_4_nearest_N_Å": [2.215, 2.228, 2.24], "mean_distance_from_Ge_to_its_4_nearest_N_Å": [1.865, 1.873, 1.881]}, "charge_0": {"change_in_formation_energy_meV": [182, 0, -179], "mean_distance_from_Ge_to_its_4_nearest_N_Å": [1.862, 1.87, 1.878], "mean_distance_from_Ca_to_its_4_nearest_N_Å": [2.211, 2.223, 2.235]}, "(+1/0)_between_different_centres_above_the_valence_band_eV": [0.181, 0.188, 0.196]}, "biaxial_strain_on_(0 0 1)": {"strain_%": [-2.0, -1.0, 0.0, 1.0, 2.0], "stress_GPa": [-9.77, -4.71, 0.0, 4.37, 8.4], "volume_change_per_unit_strain": 1.52, "band_gap_eV": [3.321, 3.282, 3.225, 3.094, 2.944], "rise_of_the_valence_top_beyond_its_mean_slope_meV": [15, 4, 0, 62, 137], "charge_+1": {"change_in_formation_energy_meV": [460, 234, 0, -181, -358], "the_same_at_the_conduction_band_meV": [556, 291, 0, -312, -639], "mean_distance_from_Ca_to_its_4_nearest_N_Å": [2.2, 2.214, 2.228, 2.243, 2.258], "mean_distance_from_Ge_to_its_4_nearest_N_Å": [1.855, 1.864, 1.873, 1.883, 1.892]}, "charge_0": {"change_in_formation_energy_meV": [387, 199, 0, -208, -423], "mean_distance_from_Ge_to_its_4_nearest_N_Å": [1.852, 1.861, 1.87, 1.879, 1.889], "mean_distance_from_Ca_to_its_4_nearest_N_Å": [2.198, 2.21, 2.223, 2.237, 2.251]}, "(+1/0)_between_different_centres_above_the_valence_band_eV": [0.115, 0.153, 0.188, 0.161, 0.124]}, "uniaxial_stress_along_[1 0 0]_unless_another_is_named": {"strain_%": [-1.0, 0.0, 1.0], "stress_GPa": [-3.15, 0.0, 3.02], "volume_change_per_unit_strain": 0.52, "band_gap_eV": [3.206, 3.225, 3.166], "rise_of_the_valence_top_beyond_its_mean_slope_meV": [39, 0, 36], "charge_+1": {"direction": ["[1 1 0]", null, "[1 0 0]"], "change_in_formation_energy_meV": [110, 0, -52], "the_same_at_the_conduction_band_meV": [91, 0, -111], "mean_distance_from_Ca_to_its_4_nearest_N_Å": [2.223, 2.228, 2.233], "mean_distance_from_Ge_to_its_4_nearest_N_Å": [1.87, 1.873, 1.877]}, "charge_0": {"direction": ["[0 1 0]", null, "[1 0 0]"], "change_in_formation_energy_meV": [66, 0, -72], "mean_distance_from_Ge_to_its_4_nearest_N_Å": [1.867, 1.87, 1.873], "mean_distance_from_Ca_to_its_4_nearest_N_Å": [2.219, 2.223, 2.228]}, "(+1/0)_between_different_centres_above_the_valence_band_eV": [0.144, 0.188, 0.169]}}, "run_times": ["HSE06 relaxation and search for lower states of the perfect supercell, in the DFT code (300 atoms): 44 s on one H100.", "HSE06 relaxation and search for lower states, in the DFT code, 2 runs (300 atoms): 51 to 54 s each on one H100.", "HSE06 relaxations and searches for lower states under strain of the perfect supercell, in the DFT code, 5 runs (300 atoms): 83 to 145 s each on one H200.", "HSE06 relaxations and searches for lower states under strain, in the DFT code, 2 runs (300 atoms): 374 to 383 s each on one H100.", "DD-r²SCAN relaxation and search for lower states of the perfect supercell, in the DFT code (300 atoms): 58 s on one H200.", "DD-r²SCAN relaxation and search for lower states, in the DFT code, 2 runs (300 atoms): 64 to 67 s each on one H100.", "r²SCAN relaxation and search for lower states of the perfect supercell, in the DFT code (300 atoms): 103 s on 32 vCPUs (AMD EPYC).", "r²SCAN relaxation and search for lower states, in the DFT code, 2 runs (300 atoms): 157 to 408 s each on 32 vCPUs (AMD EPYC 9755).", "HSEsol relaxation and search for lower states of the perfect supercell, in the DFT code (300 atoms): 53 s on one H200.", "HSEsol relaxation and search for lower states, in the DFT code, 2 runs (300 atoms): 67 to 85 s each on one H100."]}